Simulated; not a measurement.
{"material": "I4₁/amd YSi₂(001) on I4/mmm Bi₂O₂Se(112)", "family": "metals on semiconductors and insulators", "design": {"substrate": "Bi2O2Se", "film": "YSi2", "fit": 1}, "method": "One abrupt interface between two stoichiometric slabs in vacuum, at 0 K, with the film strained to the substrate. Indices are on the axes of each space group's standard setting. Each crystal was relaxed beforehand in r²SCAN+rVV10 in VASP. The learned potential PET-MAD ranked its faces and endings, and with D3 chose the arrangement, and but for magnetic metals and some other magnets set the film's thinning and inner displacements and each slab's far face, which DFT holds as they are. r²SCAN+rVV10 in our DFT code (PAW, 480 eV, dipole correction) relaxed up to 6 Å on each side of the interface, and the same atoms of each slab alone, for up to three pairs of endings. The values are those of the pair with the highest work of separation less the cost of its two cuts, which is the potential's less what the bare slabs gain in DFT. Band edges are those of the unstrained bulk crystals in HSE06, plus any spin–orbit shift, lined up by the atoms' potentials in each slab's middle, and followed to the interface along any field there. The spin–orbit shifts of Bi₂O₂Se are HSE06's own, on that build. They're how far the whole zone's edges move, against the mean potential, when the coupling is turned on.", "check_against_measurements": {"summary": "The barriers were compared with published measurements on 249 pairs, whatever face was measured and with a pair's two barriers related by its measured gap, and were 0.45 eV off for electrons and 0.53 for holes (root mean square), with the largest misses on wide gaps. Their differences between two substrates under one metal beat predicting none, though for electrons only narrowly without the gaps of over 5 eV, but those between two metals on one substrate didn't: they were 0.44 eV off against 0.38, though 70% of those measured at 0.2 eV or more had the right sign. The works were compared with those of 62 pairs, mostly from liquid drops on ceramics or glass and then raised by 28% (the median by which the solid metals' calculated surface energies exceed their liquids' measured surface tensions), and were 0.76 J/m² too high on average, most of all on nitrides, SiC and diamond, and their differences were worse than predicting none (1.04 against 0.54 J/m²). The dipole is unchecked. Where two metals' barriers were calculated to differ by 0.65 eV or more, the measured difference was typically a third of that, so a ranking of metals is the calculation's, and may not hold in real contacts. The 25 electron barriers that were calculated at 0.6 eV or less, with 1.5 eV or more for holes, were 0.5 eV too low on average. About a fifth of the library was added after this comparison: most of its magnets, ordered alloys and semimetals, every crystal of over 24 atoms, and those with Pr, Nd or a noble gas. Eleven electron barriers with those metals, seven of them Cr's, were then 0.77 eV off, or 0.43 without Cr on BN, which was 2.2 eV too low. Three more were stopped unfinished.", "properties": {"electron barrier": {"bar": "missed, with an error in a change of substrate of 0.63 eV, against a bar of 0.40 and 1.31 for predicting no change", "least_change_taken_as_resolved": "0.65 eV"}, "hole barrier": {"bar": "missed, with an error in a change of substrate of 0.80 eV, against a bar of 0.40 and 1.71 for predicting no change", "least_change_taken_as_resolved": "0.8 eV"}}, "failed": {"a barrier's change between two metals on one substrate": "an error of 0.44 eV, against a bar of 0.40 and 0.38 for predicting no change", "work of separation": "an error in a change of 1.04 J/m², against a bar of 0.45 and 0.54 for predicting no change"}}, "known_limit": "Against measurements of liquid metals on crystals with a gap, this method's works of separation did worse than predicting no change. They are those of ideal, clean faces, and can be many times the measured ones, above all on diamond, SiC and nitrides. Our DFT code often warns that a k-mesh, which is shifted off Γ, lacks the crystal's symmetry. For 107 bulk crystals with that warning, the HSE06 gaps were within 0.1 eV of VASP's. Its effect on the slabs is untested.", "warnings": ["Nothing tests how far the two crystals would react in time, or whether this interface could be grown. Other faces, endings or oxygen contents can give very different values."], "caution": "Some of these results are doubtful; see the notes after them.", "substrate": {"formula": "Bi2O2Se", "space_group": "I4/mmm", "lattice_lengths_A": [3.884, 3.884, 12.224], "face": "(112)", "cells_in_the_ending": 1, "outer_planes_before_relaxing": "Bi, O₂Se at 0.7 Å, Bi at 1.5 Å, Bi at 2.5 Å", "on_the_relaxed_bare_face": "each element's outermost atom lies at a depth of 0.0 Å for Bi, 0.3 Å for O and 0.4 Å for Se", "hse06_gap_eV": 0.86, "r2scan_rvv10_gap_without_spin_orbit_coupling_eV": 0.85, "spin_orbit_coupling_included": true, "bare_ionisation_energy_eV": 5.27, "bare_electron_affinity_eV": 4.41}, "film": {"formula": "YSi2", "space_group": "I4_1/amd", "lattice_lengths_A": [3.953, 3.953, 14.593], "face": "(001)", "cells_in_the_ending": 1, "outer_planes_before_relaxing": "Si, Y at 1.2 Å, Si at 2.4 Å", "on_the_relaxed_bare_face": "each element's outermost atom lies at a depth of 0.0 Å for Si and 1.1 Å for Y", "note": "The lattice lengths are the unstrained crystal's, and the bare levels the strained film's.", "bare_work_function_eV": 4.54}, "fit": "7 cells of YSi₂(001) on 3 of Bi₂O₂Se(112), with [1-20] along [3-1-1], in 110.4 Å² and 219 atoms; the film is strained by +3.0% and −2.0% in the plane and −0.5% along its normal", "values": {"electron_barrier_eV": null, "hole_barrier_eV": null, "work_of_separation_J_per_m2": 0.83, "shortest_distance_across_A": 1.68, "interface_dipole_eV": null}, "standard_errors": {"electron_barrier_eV": null, "hole_barrier_eV": null, "interface_dipole_eV": null}, "definitions": {"electron_barrier_eV": "The substrate's conduction edge less the Fermi level.", "hole_barrier_eV": "The Fermi level less the substrate's valence edge.", "work_of_separation_J_per_m2": "The energy to part the interface into two relaxed slabs, with the film still strained.", "shortest_distance_across_A": "The shortest distance between an atom of the substrate and one of the film.", "interface_dipole_eV": "How far joining raises the film's levels against the substrate's, from where a common vacuum level puts them.", "standard_errors": "Rough allowances for tied endings, a field in a slab, charge in r²SCAN's bands or a semimetal's gap on the k-mesh. They aren't statistical, and leave out the method's own error."}, "search": ["the learned potential PET-MAD, with D3's dispersion, relaxed 32 placings, and has a work of separation of 0.69 J/m² for this one", "Bi₂O₂Se ends, before relaxing and in one cell of its face, in Bi, O₂Se at 0.7 Å, Bi at 1.5 Å, Bi at 2.5 Å", "YSi₂ ends, before relaxing and in one cell of its face, in Si, Y at 1.2 Å, Si at 2.4 Å"], "other_endings": [], "bonding": "shortest distance across 1.68 Å (Si–O, the film's atom first); contacts within 1.17 times their covalent radii and 0.7 Å of both atoms' shortest: Si–O 0.9 per nm² at 1.68 Å, Si–Se 1.8 per nm² at 2.35–2.50 Å, Si–Bi 2.7 per nm² at 2.73–2.98 Å, Y–Se 2.7 per nm² at 2.92–3.03 Å, Y–Bi 1.8 per nm² at 3.32–3.51 Å", "structure": {"cell_A": [[5.494, 6.701, 0.0], [-10.987, 6.701, 0.0], [0.0, 0.0, 50.4]], "symbols": "Bi O O Se Bi Bi O O Se Bi Bi O O Se Bi Bi O O Se Bi Bi O O Se Bi Bi O O Se Bi Bi O O Se Bi Bi O O Se Bi Bi O O Se Bi Bi O O Se Bi Bi O O Se Bi Bi O O Se Bi Bi O O Se Bi Bi O O Se Bi Bi O O Se Bi Bi O O Se Bi Bi O O Se Bi Bi O O Se Bi Bi O O Se Bi Bi O O Se Bi Bi O O Se Bi Bi O O Se Bi Bi O O Se Bi Bi O O Se Bi Bi O O Se Bi Bi O O Se Bi Bi O O Se Bi Si Y Si Si Y Si Si Y Si Si Y Si Si Y Si Si Y Si Si Y Si Si Y Si Si Y Si Si Y Si Si Y Si Si Y Si Si Y Si Si Y Si Si Y Si Si Y Si Si Y Si Si Y Si Si Y Si Si Y Si Si Y Si Si Y Si Si Y Si Si Y Si Si Y Si Si Y Si Si Y Si Si Y Si", "substrate_atoms": 135, "positions_from_the_learned_potential_A": [[-2.75, 7.5, 7.25], [-6.93, 5.79, 7.59], [-4.06, 12.5, 7.59], [-0.01, 8.93, 7.61], [-2.75, 10.85, 8.22], [-5.5, 6.31, 9.17], [-4.1, 11.22, 9.99], [-6.89, 4.52, 9.99], [-2.75, 7.88, 9.97], [0.0, 9.56, 10.68], [-8.24, 5.12, 11.77], [-1.37, 10.11, 12.51], [-4.12, 10.11, 12.51], [0.0, 6.76, 12.51], [-2.75, 8.39, 13.24], [-5.49, 3.99, 14.28], [-4.12, 8.98, 15.01], [-1.37, 8.98, 15.01], [-8.24, 5.63, 15.01], [0.0, 7.27, 15.75], [-2.75, 9.57, 16.78], [-1.37, 7.85, 17.52], [-4.12, 7.85, 17.52], [-5.49, 4.5, 17.52], [-8.24, 6.14, 18.25], [0.0, 8.44, 19.29], [-4.12, 6.73, 20.02], [-1.37, 6.73, 20.02], [-2.75, 10.08, 20.02], [-5.49, 5.01, 20.76], [-2.75, 7.32, 21.79], [-6.87, 5.6, 22.53], [-4.12, 12.3, 22.53], [0.0, 8.95, 22.53], [-2.74, 10.57, 23.25], [-5.51, 6.23, 24.28], [-4.12, 11.19, 25.04], [-6.87, 4.51, 25.03], [-2.73, 7.8, 25.02], [-0.01, 9.48, 25.83], [-2.72, 11.66, 26.76], [-1.41, 10.04, 27.44], [-4.07, 10.01, 27.46], [-5.45, 6.72, 27.61], [-2.73, 8.36, 28.0], [-8.24, 7.5, 7.25], [4.05, 5.79, 7.59], [1.43, 5.79, 7.59], [-5.5, 8.93, 7.61], [2.74, 4.15, 8.22], [-5.5, 13.01, 9.17], [1.4, 4.52, 9.99], [-6.89, 11.22, 9.99], [-8.24, 7.88, 9.97], [-5.49, 9.56, 10.68], [2.75, 5.12, 11.77], [-6.87, 10.11, 12.51], [1.37, 3.41, 12.51], [-5.49, 6.76, 12.51], [-8.24, 8.39, 13.24], [-5.49, 10.69, 14.28], [1.37, 2.28, 15.01], [-6.87, 8.98, 15.01], [2.75, 5.63, 15.01], [-5.49, 7.27, 15.75], [-8.24, 9.57, 16.78], [-6.87, 7.85, 17.52], [-9.61, 7.85, 17.52], [-5.49, 11.2, 17.52], [2.75, 6.14, 18.25], [-5.49, 8.44, 19.29], [-9.61, 6.73, 20.02], [-6.87, 6.73, 20.02], [2.75, 3.38, 20.02], [-5.49, 11.72, 20.76], [-8.24, 7.32, 21.79], [4.12, 5.6, 22.53], [1.37, 5.6, 22.53], [-5.49, 8.95, 22.53], [2.78, 3.86, 23.26], [-5.46, 12.9, 24.23], [1.38, 4.51, 25.06], [-6.87, 11.17, 25.1], [-8.27, 7.76, 24.96], [-5.49, 9.44, 25.89], [2.73, 4.84, 26.84], [-6.92, 9.93, 27.54], [1.39, 3.26, 27.45], [-5.14, 12.79, 29.24], [-8.19, 8.26, 28.18], [2.74, 7.5, 7.25], [-1.44, 5.79, 7.59], [-4.06, 5.79, 7.59], [-0.01, 2.23, 7.61], [-2.75, 4.15, 8.22], [-0.0, 6.31, 9.17], [-4.1, 4.52, 9.99], [-1.4, 4.52, 9.99], [2.75, 7.88, 9.97], [0.0, 2.85, 10.68], [-2.75, 5.12, 11.77], [-1.37, 3.41, 12.51], [-4.12, 3.41, 12.51], [-0.0, 0.05, 12.51], [-2.75, 1.69, 13.24], [-0.0, 3.99, 14.28], [1.37, 8.98, 15.01], [-1.37, 2.28, 15.01], [-2.75, 5.63, 15.01], [-0.0, 0.57, 15.75], [-2.75, 2.87, 16.78], [-1.37, 1.15, 17.52], [1.37, 7.85, 17.52], [-0.0, 4.5, 17.52], [-2.75, 6.14, 18.25], [-0.0, 1.74, 19.29], [1.37, 6.73, 20.02], [4.12, 6.73, 20.02], [-2.75, 3.38, 20.02], [0.0, 5.01, 20.76], [2.75, 7.32, 21.79], [-1.37, 5.6, 22.53], [-4.12, 5.6, 22.53], [-0.0, 2.25, 22.53], [-2.77, 3.89, 23.26], [-0.0, 6.23, 24.23], [-4.1, 4.51, 25.06], [-1.35, 4.51, 25.04], [2.76, 7.77, 24.95], [0.02, 2.83, 25.76], [-2.74, 4.9, 26.83], [-1.41, 3.22, 27.4], [-4.04, 3.23, 27.44], [0.04, 6.95, 27.78], [2.72, 8.25, 27.82], [-2.75, 4.21, 43.15], [-4.32, 6.6, 42.08], [-2.75, 4.21, 40.86], [-4.71, 4.69, 39.66], [-2.35, 6.12, 38.44], [-4.7, 4.69, 37.35], [-4.32, 6.6, 36.07], [-2.74, 4.21, 34.96], [-4.37, 6.6, 33.77], [-2.37, 6.25, 32.6], [-4.78, 4.63, 31.45], [-1.57, 10.0, 30.22], [-6.68, 5.17, 43.15], [-8.24, 7.56, 42.08], [-6.67, 5.17, 40.86], [-8.63, 5.64, 39.66], [-6.27, 7.08, 38.44], [-8.63, 5.65, 37.35], [-8.24, 7.56, 36.07], [-6.68, 5.17, 34.97], [-8.28, 7.55, 33.72], [-6.31, 7.02, 32.51], [-8.6, 5.6, 31.35], [-5.47, 10.67, 30.16], [-5.11, 12.82, 43.15], [-1.18, 1.82, 42.08], [-5.1, 12.83, 40.86], [3.93, 6.6, 39.66], [0.79, 1.34, 38.44], [3.93, 6.6, 37.35], [-1.18, 1.82, 36.07], [-5.09, 12.83, 34.96], [-1.09, 1.77, 33.73], [0.83, 1.39, 32.3], [3.93, 6.56, 31.36], [1.6, 4.9, 30.33], [1.96, 7.08, 43.15], [0.39, 9.47, 42.08], [1.96, 7.08, 40.86], [0.0, 7.56, 39.66], [-3.13, 2.29, 38.44], [0.01, 7.56, 37.35], [0.39, 9.47, 36.07], [1.98, 7.07, 35.03], [0.35, 9.39, 33.77], [-3.17, 2.14, 32.68], [-0.01, 7.43, 30.59], [-2.52, 6.03, 30.33], [-1.97, 8.04, 43.15], [-3.53, 10.43, 42.08], [-1.96, 8.04, 40.86], [-3.92, 8.52, 39.66], [-1.56, 9.95, 38.44], [-3.92, 8.52, 37.35], [-3.53, 10.43, 36.07], [-1.99, 8.05, 35.02], [-3.5, 10.42, 33.76], [-1.59, 9.81, 32.54], [-3.94, 8.49, 31.44], [-6.19, 6.99, 30.06], [-5.89, 9.0, 43.15], [3.53, 4.69, 42.08], [-5.88, 9.0, 40.86], [-7.85, 9.47, 39.66], [-5.49, 10.91, 38.44], [-7.84, 9.47, 37.35], [3.53, 4.69, 36.07], [-5.89, 8.99, 34.95], [3.56, 4.7, 33.76], [-5.44, 10.95, 32.55], [-7.66, 9.43, 31.52], [0.91, 2.55, 29.99], [1.17, 3.25, 43.15], [-0.39, 5.65, 42.08], [1.18, 3.25, 40.86], [-0.78, 3.73, 39.66], [1.57, 5.17, 38.44], [-0.78, 3.73, 37.35], [-0.39, 5.65, 36.07], [1.19, 3.24, 34.93], [-0.4, 5.78, 33.77], [1.57, 5.23, 32.63], [-0.95, 3.85, 31.59], [-3.12, 2.38, 30.44]], "relaxed_positions_A": [[-2.75, 7.5, 7.25], [-6.93, 5.79, 7.59], [-4.06, 12.5, 7.59], [-0.01, 8.93, 7.61], [-2.75, 10.85, 8.22], [-5.5, 6.31, 9.17], [-4.1, 11.22, 9.99], [-6.89, 4.52, 9.99], [-2.75, 7.88, 9.97], [0.0, 9.56, 10.68], [-8.24, 5.12, 11.77], [-1.37, 10.11, 12.51], [-4.12, 10.11, 12.51], [0.0, 6.76, 12.51], [-2.75, 8.39, 13.24], [-5.49, 3.99, 14.28], [-4.12, 8.98, 15.01], [-1.37, 8.98, 15.01], [-8.24, 5.63, 15.01], [0.0, 7.27, 15.75], [-2.75, 9.57, 16.78], [-1.37, 7.85, 17.52], [-4.12, 7.85, 17.52], [-5.49, 4.5, 17.52], [-8.24, 6.14, 18.25], [0.0, 8.44, 19.29], [-4.12, 6.73, 20.02], [-1.37, 6.73, 20.02], [-2.75, 10.08, 20.02], [-5.49, 5.01, 20.76], [-2.75, 7.32, 21.79], [-6.87, 5.6, 22.53], [-4.12, 12.3, 22.53], [0.0, 8.95, 22.53], [-2.76, 10.57, 23.31], [-5.55, 6.24, 24.27], [-4.12, 11.18, 25.02], [-6.88, 4.52, 25.04], [-2.69, 7.77, 24.98], [-0.08, 9.49, 25.89], [-2.8, 11.69, 26.78], [-1.51, 10.08, 27.43], [-4.19, 10.06, 27.47], [-5.4, 6.62, 27.52], [-2.81, 8.41, 28.15], [-8.24, 7.5, 7.25], [4.05, 5.79, 7.59], [1.43, 5.79, 7.59], [-5.5, 8.93, 7.61], [2.74, 4.15, 8.22], [-5.5, 13.01, 9.17], [1.4, 4.52, 9.99], [-6.89, 11.22, 9.99], [-8.24, 7.88, 9.97], [-5.49, 9.56, 10.68], [2.75, 5.12, 11.77], [-6.87, 10.11, 12.51], [1.37, 3.41, 12.51], [-5.49, 6.76, 12.51], [-8.24, 8.39, 13.24], [-5.49, 10.69, 14.28], [1.37, 2.28, 15.01], [-6.87, 8.98, 15.01], [2.75, 5.63, 15.01], [-5.49, 7.27, 15.75], [-8.24, 9.57, 16.78], [-6.87, 7.85, 17.52], [-9.61, 7.85, 17.52], [-5.49, 11.2, 17.52], [2.75, 6.14, 18.25], [-5.49, 8.44, 19.29], [-9.61, 6.73, 20.02], [-6.87, 6.73, 20.02], [2.75, 3.38, 20.02], [-5.49, 11.72, 20.76], [-8.24, 7.32, 21.79], [4.12, 5.6, 22.53], [1.37, 5.6, 22.53], [-5.49, 8.95, 22.53], [2.78, 3.87, 23.32], [-5.44, 12.91, 24.21], [1.43, 4.45, 25.13], [-6.84, 11.19, 25.09], [-8.25, 7.74, 24.89], [-5.57, 9.41, 25.93], [2.78, 4.89, 26.83], [-7.12, 9.85, 27.43], [1.06, 3.71, 27.65], [-5.18, 12.86, 29.28], [-8.2, 8.13, 28.58], [2.74, 7.5, 7.25], [-1.44, 5.79, 7.59], [-4.06, 5.79, 7.59], [-0.01, 2.23, 7.61], [-2.75, 4.15, 8.22], [-0.0, 6.31, 9.17], [-4.1, 4.52, 9.99], [-1.4, 4.52, 9.99], [2.75, 7.88, 9.97], [0.0, 2.85, 10.68], [-2.75, 5.12, 11.77], [-1.37, 3.41, 12.51], [-4.12, 3.41, 12.51], [0.0, 0.05, 12.51], [-2.75, 1.69, 13.24], [0.0, 3.99, 14.28], [1.37, 8.98, 15.01], [-1.37, 2.28, 15.01], [-2.75, 5.63, 15.01], [0.0, 0.57, 15.75], [-2.75, 2.87, 16.78], [-1.37, 1.15, 17.52], [1.37, 7.85, 17.52], [0.0, 4.5, 17.52], [-2.75, 6.14, 18.25], [0.0, 1.74, 19.29], [1.37, 6.73, 20.02], [4.12, 6.73, 20.02], [-2.75, 3.38, 20.02], [0.0, 5.01, 20.76], [2.75, 7.32, 21.79], [-1.37, 5.6, 22.53], [-4.12, 5.6, 22.53], [0.0, 2.25, 22.53], [-2.81, 3.9, 23.3], [-0.04, 6.26, 24.21], [-4.09, 4.5, 25.06], [-1.32, 4.49, 25.03], [2.78, 7.78, 24.98], [-0.08, 2.86, 25.79], [-2.81, 4.93, 26.87], [-1.52, 3.19, 27.4], [-4.12, 3.29, 27.49], [-0.09, 7.07, 27.94], [2.58, 8.25, 27.93], [-2.75, 4.26, 43.15], [-4.31, 6.65, 42.08], [-2.74, 4.26, 40.87], [-4.7, 4.73, 39.66], [-2.34, 6.17, 38.45], [-4.7, 4.74, 37.36], [-4.31, 6.65, 36.07], [-2.75, 4.26, 34.99], [-4.42, 6.67, 33.73], [-2.37, 6.23, 32.6], [-4.77, 4.71, 31.5], [-1.58, 10.12, 30.26], [-6.67, 5.21, 43.15], [-8.24, 7.61, 42.08], [-6.66, 5.22, 40.87], [-8.62, 5.69, 39.66], [-6.27, 7.13, 38.45], [-8.62, 5.69, 37.36], [-8.23, 7.61, 36.07], [-6.69, 5.23, 34.97], [-8.24, 7.6, 33.72], [-6.32, 7.15, 32.41], [-8.6, 5.65, 31.43], [-5.51, 10.72, 30.18], [-5.1, 12.87, 43.15], [-1.17, 1.86, 42.08], [-5.09, 12.87, 40.87], [3.93, 6.65, 39.66], [0.8, 1.38, 38.45], [3.94, 6.65, 37.36], [-1.17, 1.86, 36.07], [-5.08, 12.89, 34.97], [-1.07, 1.85, 33.76], [0.84, 1.42, 32.42], [3.97, 6.67, 31.5], [1.71, 5.24, 30.32], [1.96, 7.13, 43.15], [0.4, 9.52, 42.08], [1.97, 7.13, 40.87], [0.01, 7.61, 39.66], [-3.13, 2.34, 38.45], [0.01, 7.61, 37.36], [0.4, 9.52, 36.07], [1.98, 7.12, 35.0], [0.36, 9.46, 33.76], [-3.13, 2.25, 32.68], [-0.03, 7.6, 30.84], [-2.47, 6.03, 30.33], [-1.96, 8.09, 43.15], [-3.53, 10.48, 42.08], [-1.95, 8.09, 40.87], [-3.92, 8.56, 39.66], [-1.56, 10.0, 38.45], [-3.91, 8.56, 37.36], [-3.52, 10.48, 36.07], [-2.0, 8.09, 34.99], [-3.53, 10.48, 33.77], [-1.59, 9.91, 32.57], [-3.92, 8.57, 31.47], [-6.0, 7.07, 29.9], [-5.88, 9.04, 43.15], [3.54, 4.73, 42.08], [-5.88, 9.04, 40.87], [-7.84, 9.52, 39.66], [-5.48, 10.96, 38.45], [-7.84, 9.52, 37.36], [3.54, 4.73, 36.07], [-5.89, 9.04, 34.96], [3.55, 4.77, 33.78], [-5.48, 10.99, 32.56], [-7.8, 9.58, 31.54], [0.83, 3.27, 29.26], [1.18, 3.3, 43.15], [-0.39, 5.69, 42.08], [1.18, 3.3, 40.87], [-0.78, 3.78, 39.66], [1.58, 5.21, 38.45], [-0.77, 3.78, 37.36], [-0.39, 5.69, 36.07], [1.2, 3.3, 34.98], [-0.39, 5.8, 33.76], [1.59, 5.28, 32.61], [-0.78, 3.86, 31.59], [-3.06, 2.58, 30.46]], "largest_force_eV_per_A": 0.05}, "notes_on_the_results": {"warnings": ["The Fermi level has reached r²SCAN's own conduction band, whose carriers hold it back, so the barriers are less sure. The edges are read just behind the relaxed atoms.", "The joined cell has rearranged, moving an atom of Se in Bi₂O₂Se by 1.9 Å and an atom of Si in YSi₂ by 2.1 Å, and another search could end elsewhere.", "The crystals have begun to react or mix, and the values include that. These atoms have lost at least half of their shortest bonds to their own crystal, and are bonded to the other: 1 Bi of Bi₂O₂Se (from O to Si).", "The comparison with measurements had no search of the whole zone, and took every spin–orbit shift from r²SCAN, so it doesn't test how the edges of Bi₂O₂Se are found here."], "why_null": "Values of electron_barrier_eV, hole_barrier_eV and interface_dipole_eV that aren't known to be sound are left out."}, "run_times": ["structure search with the learned potential PET-MAD and D3 (219 atoms): 438 s on 16 vCPUs (Intel Xeon).", "r²SCAN+rVV10 potentials and edges of a bulk crystal in our DFT code (5 atoms): 5 s on 16 vCPUs (AMD EPYC).", "HSE06 band edges of a bulk crystal in our DFT code (5 atoms): 6 s on 16 vCPUs (AMD EPYC).", "r²SCAN+rVV10 relaxation of a slab in our DFT code, 3 runs (84 to 219 atoms): 66 to 1,034 s each on 16 vCPUs (Intel Xeon).", "r²SCAN+rVV10 single point of a slab in our DFT code (219 atoms): 754 s on 60 vCPUs (Intel Xeon).", "r²SCAN+rVV10 single point of a slab in our DFT code, 2 runs (84 to 135 atoms): 95 to 597 s each on 16 vCPUs (Intel Xeon).", "HSE06 band edges of Bi₂O₂Se, at listed points and over the zone, in our DFT code (5 atoms): 14 s on 16 vCPUs (AMD EPYC).", "HSE06 band edges of Bi₂O₂Se over the zone, without and with spin–orbit coupling, each started from r²SCAN, in our DFT code (5 atoms): 34 s on 16 vCPUs (Intel Xeon)."]}